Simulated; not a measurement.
{"formula": "Ta5Ru6Pd", "space_group": "Immm", "property": "orbital make-up of the electronic states", "method": {"name": "r²SCAN, with Löwdin's projections of the states", "program": "our DFT code", "known_error": "In our tests on 61 crystals, our DFT code and VASP agreed within 0.05 eV on a centre and 1 point on a share nine times in ten, but another choice of orbitals often changes a share by 10 to 60% of itself, and typically moves a centre by 0.1 eV, or by 0.3 for an early metal's d and 0.7 for a metal's p."}, "notes": ["Our DFT code projects the states on free atoms' orbitals, made orthogonal by Löwdin's method, and our own script averages over energy, so counts and shares are approximate.", "A shell's centre is the mean energy of the middle 80% of its filled states, over all its element's atoms, and its marks are the means around their 10% and 90% points. Its count includes its share of the bonds, so a formally empty shell has one too.", "Energies are from the Fermi level, and states are counted down to −12 eV, or −17 for Ta 5d. A shell may have gaps between its marks, so its centre is a mean and needn't be a level. Weight in a distant band can pull a mark far out, and the centre too.", "Densities of states are of both spins, and are converged to about 5%, except beside narrow peaks and in dips. Those at the Fermi level are averaged over about 0.1 eV, so beside a steep edge they take in its tail.", "The rest of the states lies in shells that aren't named, such as most elements' outer s, or in no orbital, as between the atoms. Most metals' empty p shells aren't projected on, so their neighbours' counts and shares take in part of that weight.", "These states are calculated without spin–orbit coupling, which would split Ta 5d."], "structure": {"cell": {"a": 4.318, "b": 6.704, "c": 12.855}, "sites": [["Ta", "2a", 0, 0, 0], ["Ta", "4i", 0, 0, 0.3545], ["Ta", "4j", 0.5, 0, 0.177], ["Ru", "4h", 0, 0.2775, 0.5], ["Ru", "8l", 0, 0.2322, 0.1702], ["Pd", "2d", 0.5, 0, 0.5]], "relaxed_in": "r²SCAN", "starting_structure": "a guess, made by putting other elements into a known structure and scaling its cell"}, "values": {"filled_shells": {"Ta 5d": {"electrons_per_atom": 3.7, "centre_eV": -3.63, "lower_mark_eV": -5.6, "upper_mark_eV": -1.3}, "Ru 4d": {"electrons_per_atom": 7.3, "centre_eV": -3.29, "lower_mark_eV": -5.3, "upper_mark_eV": -1.2}, "Pd 4d": {"electrons_per_atom": 9.2, "centre_eV": -3.58, "lower_mark_eV": -5.3, "upper_mark_eV": -1.3}}, "states_at_the_fermi_level_per_eV_per_atom": 0.48, "mean_states_per_eV_per_atom_in_ranges_from_the_fermi_level": {"−1.5 to 0 eV": 0.57, "−0.3 to 0 eV": 0.37, "0 to 0.3 eV": 0.7, "0 to 1.5 eV": 1.03}, "shares_at_the_fermi_level_percent": {"Ru 4d": 43, "Ta 5d": 41, "Pd 4d": 3, "the rest": 13}, "states_at_the_fermi_level_per_eV_per_atom_of_its_element": {"Ta 5d": 0.47, "Ru 4d": 0.41, "Pd 4d": 0.2}}, "ground_state": {"method": "r²SCAN", "program": "our DFT code", "energy_above_hull_meV_per_atom": 30, "magnetic_order": "none"}, "notes_on_the_results": {"notes": ["Within 1.5 eV of the Fermi level the density of states, per eV and atom and averaged over about 0.1 eV, is highest (1.43) at the upper end of that range. Within 1.5 eV of the Fermi level it is lowest (0.35) at −0.20 eV."]}, "run_times": {"this_property": ["Our DFT code, r²SCAN single point with density of states (12 atoms, 9×9×9 k-mesh, 16×16×16 k-mesh for the density of states): 79 s on 16 vCPUs (AMD EPYC)."]}}